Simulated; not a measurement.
{"formula": "TiNb2S4", "space_group": "C2/m", "property": "magnetic ground state among collinear orders", "method": {"name": "r²SCAN", "program": "dft", "known_error": "On metals with no moment on V to Ni or in an f shell in our tests, it told rightly whether a magnet has a net moment or is an antiferromagnet in 4 of 7, gave moments to 7 of 18 that have no magnetic order, and made weak magnets' moments several times too large. Its competing phases and elements may have used any of our builds. Put on one zero, their energies agreed within 0.13 meV per atom in nine of ten, but about one magnetic run in fifty ended in another state."}, "notes": ["The moments are spins alone, and a site's is that within a sphere whose radius is about 0.4 of its atom's shortest bond.", "The polarisation is averaged over about 0.1 eV.", "Without a U, r²SCAN can turn an insulating sulfide or selenide with moments into a metal, as r²SCAN did GaV₄S₈ in our tests, though most such metals had no gap in HSE06 either.", "r²SCAN can give a metal moments that are too large, or that the real one lacks, and can choose the wrong order."], "caution": "Some of these results are doubtful; see the notes after them.", "structure": {"cell": {"a": 13.316, "b": 3.376, "c": 6.053, "beta": 114.77}, "sites": [["Ti", "2a", 0, 0, 0], ["Nb", "4i", 0.259, 0, 0.3183], ["S", "4i", 0.1055, 0, 0.4435], ["S", "4i", 0.3635, 0, 0.0202]], "relaxed_in": "r²SCAN", "starting_structure": "a guess, made by putting other elements into a known structure and scaling its cell"}, "values": {"magnetic_order": "ferromagnetic", "kind_of_order_is_decided_in_this_method": true, "net_moment_μB_per_formula_unit": 1.09, "magnetisation_T": 0.1, "site_moments_μB": {"Ti": 0.78}, "spin_polarisation_at_fermi_level_percent": 51, "list_of_orders": [{"order": "parallel spins", "energy_meV_per_magnetic_atom": 0}, {"order": "spins opposed in none of the Ti–Ti pairs at 3.38 Å, all at 6.05 Å and all at 6.87 Å", "energy_meV_per_magnetic_atom": 1.1}, {"order": "spins opposed in none of the Ti–Ti pairs at 3.38 Å, all at 6.05 Å and none at 6.87 Å", "energy_meV_per_magnetic_atom": 9.0}, {"order": "spins opposed in none of the Ti–Ti pairs at 3.38 Å, none at 6.05 Å and all at 6.87 Å", "energy_meV_per_magnetic_atom": 11.3}, {"order": "spins opposed in all of the Ti–Ti pairs at 3.38 Å, all at 6.05 Å and half at 6.87 Å", "energy_meV_per_magnetic_atom": 33}]}, "ground_state": {"method": "r²SCAN", "program": "dft", "energy_above_hull_meV_per_atom": 33}, "notes_on_the_results": {"notes": ["By their coarse meshes of k-points, the list's energies can be several meV off.", "This is the lowest state found from ten collinear starts. The list's distances and energies, per Ti, are from rougher runs with fewer k-points, on the structure relaxed from parallel spins. With the full k-points, and relaxed only where that promised a gain, the best other state lies 4.3 meV per Ti higher. The list leaves out further states, from +14.7 up."]}}